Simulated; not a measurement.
{"series": "Diffusion of Si along the Σ5 (310)[001] symmetric tilt boundary of metals", "what_changes": "the host", "about": "These values are gathered from the members' own records, and the series may have further members that aren't given here. A pair of members is compared in the methods that have both. The methods disagree on it if two put it in opposite orders, each by more than any stated margin, and it's otherwise too close to tell if one is within that margin. Signs are counted likewise. A percentage is null where the mean size is within the margin. Agreement between methods doesn't show that they're right.", "quantities": [{"quantity": "activation energy in the easiest direction, in eV", "methods_and_checks": ["r²SCAN forms and saddles in the DFT code, from a learned potential's search, with the other methods as single points on those structures, scaled to their own lattices. They're at 0 K, with one defect in a small periodic cell. Each activation energy counts from the lowest state in its own cell, so a boundary that binds the mover can have a higher one than the crystal and still carry more. H, B, C, N and O were made to travel only as interstitials. This sort missed its lab check, of activation energies in metals. Differences between guests in one metal were off by 0.41 eV, or 148% of their measured size. Differences between metals' self-diffusion were off by 0.50 eV, or 54% of their measured size. Most guests' measurements are of the triple product, which includes segregation, and were compared with the route's top over the guest in the perfect crystal. The median of three of our higher-energy boundaries stood for a polycrystal. Each was taken in its easiest direction, though a real polycrystal needs the harder ones too."], "members": [{"member": "Al (fcc)", "r²SCAN": 0.6, "PBEsol": 0.44, "RPBE": 0.42}, {"member": "Cu (fcc)", "r²SCAN": 0.68, "PBEsol": 0.65, "RPBE": 0.57}, {"member": "Mo (bcc)", "note": "For Si as an interstitial, or on a site beside an interstitial Mo atom, at the boundary: at its highest point in either direction the two sides have sheared by 0.4 Å, which one defect couldn't do to a wide boundary, so that barrier may depend on the cell's width.", "r²SCAN": 2.3, "PBEsol": 2.06, "RPBE": 1.99}, {"member": "Rh (fcc)", "r²SCAN": 1.44, "PBEsol": 1.54, "RPBE": 1.34}, {"member": "Ag (fcc)", "r²SCAN": 0.49, "PBEsol": 0.57, "RPBE": 0.49}, {"member": "Ta (bcc)", "note": "For Si in place of Ta, with one Ta vacancy, at the boundary: at its highest point in either direction the two sides have sheared by 0.4 Å, which one defect couldn't do to a wide boundary, so that barrier may depend on the cell's width.", "r²SCAN": 2.25, "PBEsol": 2.22, "RPBE": 2.09}, {"member": "W (bcc)", "r²SCAN": 2.7, "PBEsol": 2.31, "RPBE": 2.33}, {"member": "Ir (fcc)", "r²SCAN": 1.94, "PBEsol": 1.96, "RPBE": 1.75}, {"member": "Au (fcc)"}]}, {"quantity": "segregation energy of the lowest state, in eV (negative where it's bound)", "methods_and_checks": ["r²SCAN forms and saddles in the DFT code, from a learned potential's search, with the other methods as single points on those structures, scaled to their own lattices. They're at 0 K, with one defect in a small periodic cell. Each activation energy counts from the lowest state in its own cell, so a boundary that binds the mover can have a higher one than the crystal and still carry more. H, B, C, N and O were made to travel only as interstitials. This sort missed its lab check, of activation energies in metals. Differences between guests in one metal were off by 0.41 eV, or 148% of their measured size. Differences between metals' self-diffusion were off by 0.50 eV, or 54% of their measured size. Most guests' measurements are of the triple product, which includes segregation, and were compared with the route's top over the guest in the perfect crystal. The median of three of our higher-energy boundaries stood for a polycrystal. Each was taken in its easiest direction, though a real polycrystal needs the harder ones too."], "members": [{"member": "Al (fcc)", "r²SCAN": -0.29, "PBEsol": -0.2, "RPBE": -0.21}, {"member": "Cu (fcc)", "r²SCAN": -0.35, "PBEsol": -0.34, "RPBE": -0.31}, {"member": "Mo (bcc)", "note": "For Si as an interstitial, or on a site beside an interstitial Mo atom, at the boundary: at its highest point in either direction the two sides have sheared by 0.4 Å, which one defect couldn't do to a wide boundary, so that barrier may depend on the cell's width.", "r²SCAN": -0.58, "PBEsol": -0.48, "RPBE": -0.53}, {"member": "Rh (fcc)", "r²SCAN": -0.67, "PBEsol": -0.7, "RPBE": -0.67}, {"member": "Ag (fcc)", "r²SCAN": -0.56, "PBEsol": -0.64, "RPBE": -0.54}, {"member": "Ta (bcc)", "note": "For Si in place of Ta, with one Ta vacancy, at the boundary: at its highest point in either direction the two sides have sheared by 0.4 Å, which one defect couldn't do to a wide boundary, so that barrier may depend on the cell's width.", "r²SCAN": -1.18, "PBEsol": -1.23, "RPBE": -1.17}, {"member": "W (bcc)", "r²SCAN": -1.13, "PBEsol": -0.95, "RPBE": -1.05}, {"member": "Ir (fcc)", "r²SCAN": -0.91, "PBEsol": -0.89, "RPBE": -0.89}, {"member": "Au (fcc)", "r²SCAN": -1.16, "PBEsol": -1.18, "RPBE": -1.02}], "agreement": {"margin": 0.05, "all methods": {"on_each_member's_sign": {"agree": 9, "disagree": 0}, "on_each_pair's_order": {"agree": 32, "disagree": 0, "too_close_to_tell": 4}}, "PBEsol against r²SCAN": {"on_each_member's_sign": {"agree": 9, "disagree": 0}, "on_each_pair's_order": {"agree": 32, "disagree": 0, "too_close_to_tell": 4}, "mean_difference": 0.0244, "mean_absolute_difference_as_percent_of_the_mean_size": 8.5, "mean_absolute_difference_in_changes_between_members_as_percent_of_their_mean_size": 23.7}, "RPBE against r²SCAN": {"on_each_member's_sign": {"agree": 9, "disagree": 0}, "on_each_pair's_order": {"agree": 32, "disagree": 0, "too_close_to_tell": 4}, "mean_difference": 0.0489, "mean_absolute_difference_as_percent_of_the_mean_size": 6.4, "mean_absolute_difference_in_changes_between_members_as_percent_of_their_mean_size": 12.3}}}, {"quantity": "activation energy in the easiest direction less the perfect crystal's, in eV", "methods_and_checks": ["r²SCAN forms and saddles in the DFT code, from a learned potential's search, with the other methods as single points on those structures, scaled to their own lattices. They're at 0 K, with one defect in a small periodic cell. Each activation energy counts from the lowest state in its own cell, so a boundary that binds the mover can have a higher one than the crystal and still carry more. H, B, C, N and O were made to travel only as interstitials. This sort missed its lab check, of activation energies in metals. Differences between guests in one metal were off by 0.41 eV, or 148% of their measured size. Differences between metals' self-diffusion were off by 0.50 eV, or 54% of their measured size. Most guests' measurements are of the triple product, which includes segregation, and were compared with the route's top over the guest in the perfect crystal. The median of three of our higher-energy boundaries stood for a polycrystal. Each was taken in its easiest direction, though a real polycrystal needs the harder ones too."], "members": [{"member": "Al (fcc)", "r²SCAN": -0.75, "PBEsol": -0.84, "RPBE": -0.7}, {"member": "Cu (fcc)", "r²SCAN": -1.14, "PBEsol": -1.22, "RPBE": -0.99}, {"member": "Mo (bcc)", "note": "For Si as an interstitial, or on a site beside an interstitial Mo atom, at the boundary: at its highest point in either direction the two sides have sheared by 0.4 Å, which one defect couldn't do to a wide boundary, so that barrier may depend on the cell's width.", "r²SCAN": -1.94, "PBEsol": -2.01, "RPBE": -1.79}, {"member": "Rh (fcc)", "r²SCAN": -1.41, "PBEsol": -1.7, "RPBE": -1.28}, {"member": "Ag (fcc)", "r²SCAN": -0.67, "PBEsol": -0.79, "RPBE": -0.48}, {"member": "Ta (bcc)", "note": "For Si in place of Ta, with one Ta vacancy, at the boundary: at its highest point in either direction the two sides have sheared by 0.4 Å, which one defect couldn't do to a wide boundary, so that barrier may depend on the cell's width.", "r²SCAN": -1.04, "PBEsol": -1.18, "RPBE": -1.04}, {"member": "W (bcc)", "r²SCAN": -2.55, "PBEsol": -2.66, "RPBE": -2.36}, {"member": "Ir (fcc)", "r²SCAN": -1.28, "PBEsol": -1.64, "RPBE": -1.24}, {"member": "Au (fcc)"}]}, {"quantity": "activation energy of that mover's dilute flux in the easiest direction less the perfect crystal's, in eV (with the segregation energy counted)", "methods_and_checks": ["r²SCAN forms and saddles in the DFT code, from a learned potential's search, with the other methods as single points on those structures, scaled to their own lattices. They're at 0 K, with one defect in a small periodic cell. Each activation energy counts from the lowest state in its own cell, so a boundary that binds the mover can have a higher one than the crystal and still carry more. H, B, C, N and O were made to travel only as interstitials. This sort missed its lab check, of activation energies in metals. Differences between guests in one metal were off by 0.41 eV, or 148% of their measured size. Differences between metals' self-diffusion were off by 0.50 eV, or 54% of their measured size. Most guests' measurements are of the triple product, which includes segregation, and were compared with the route's top over the guest in the perfect crystal. The median of three of our higher-energy boundaries stood for a polycrystal. Each was taken in its easiest direction, though a real polycrystal needs the harder ones too."], "members": [{"member": "Al (fcc)", "r²SCAN": -1.03, "PBEsol": -1.04, "RPBE": -0.9}, {"member": "Cu (fcc)", "r²SCAN": -1.48, "PBEsol": -1.56, "RPBE": -1.3}, {"member": "Mo (bcc)", "note": "For Si as an interstitial, or on a site beside an interstitial Mo atom, at the boundary: at its highest point in either direction the two sides have sheared by 0.4 Å, which one defect couldn't do to a wide boundary, so that barrier may depend on the cell's width.", "r²SCAN": -2.51, "PBEsol": -2.49, "RPBE": -2.32}, {"member": "Rh (fcc)", "r²SCAN": -2.08, "PBEsol": -2.4, "RPBE": -1.95}, {"member": "Ag (fcc)", "r²SCAN": -1.23, "PBEsol": -1.43, "RPBE": -1.02}, {"member": "Ta (bcc)", "note": "For Si in place of Ta, with one Ta vacancy, at the boundary: at its highest point in either direction the two sides have sheared by 0.4 Å, which one defect couldn't do to a wide boundary, so that barrier may depend on the cell's width.", "r²SCAN": -2.21, "PBEsol": -2.41, "RPBE": -2.21}, {"member": "W (bcc)", "r²SCAN": -3.69, "PBEsol": -3.62, "RPBE": -3.4}, {"member": "Ir (fcc)", "r²SCAN": -2.19, "PBEsol": -2.53, "RPBE": -2.13}, {"member": "Au (fcc)", "r²SCAN": -1.05, "PBEsol": -1.28, "RPBE": -0.87}], "agreement": {"margin": 0.05, "all methods": {"on_each_member's_sign": {"agree": 9, "disagree": 0}, "on_each_pair's_order": {"agree": 32, "disagree": 1, "too_close_to_tell": 3}}, "PBEsol against r²SCAN": {"on_each_member's_sign": {"agree": 9, "disagree": 0}, "on_each_pair's_order": {"agree": 32, "disagree": 0, "too_close_to_tell": 4}, "mean_difference": -0.143, "mean_absolute_difference_as_percent_of_the_mean_size": 8.4, "mean_absolute_difference_in_changes_between_members_as_percent_of_their_mean_size": 18.2}, "RPBE against r²SCAN": {"on_each_member's_sign": {"agree": 9, "disagree": 0}, "on_each_pair's_order": {"agree": 34, "disagree": 0, "too_close_to_tell": 2}, "mean_difference": 0.152, "mean_absolute_difference_as_percent_of_the_mean_size": 7.8, "mean_absolute_difference_in_changes_between_members_as_percent_of_their_mean_size": 10.1}}}]}